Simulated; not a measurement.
{"formula": "Nb12Rh3Ir", "space_group": "Pmmm", "property": "plasma frequency and Fermi velocity", "method": {"name": "r²SCAN", "program": "The DFT code and BoltzTraP2 26.3.1", "known_error": "In our tests on 28 metals, its plasma frequencies missed the measured ones by 13% in the median and were mostly too high, most of all in the magnets Fe and FeSn, at 1.7 and 2.6 times the measured."}, "notes": ["BoltzTraP2 interpolated the bands from 905 irreducible k-points. The sums over the Fermi surface are at 300 K, without spin–orbit coupling. The plasma frequency is Drude's, unscreened. All electrons are taken to have one mean free path λ, which isn't calculated. Correlations that make electrons heavier are left out."], "structure": {"cell": {"a": 5.149, "b": 5.15, "c": 10.296}, "sites": [["Nb", "2i", 0.2499, 0, 0], ["Nb", "2j", 0.2506, 0, 0.5], ["Nb", "2r", 0, 0.5, 0.1249], ["Nb", "2r", 0, 0.5, 0.375], ["Nb", "4v", 0.5, 0.2502, 0.2505], ["Rh", "1f", 0.5, 0.5, 0], ["Rh", "2q", 0, 0, 0.2497], ["Ir", "1h", 0.5, 0.5, 0.5]], "relaxed_in": "r²SCAN", "starting_structure": "a guess, made by putting other elements into another crystal's structure, and relaxing or resizing it with learned potentials"}, "values": {"plasma_frequency_eV": 3.76, "rms_fermi_velocity_1e5_m_per_s": 4.16, "resistivity_times_mean_free_path_1e-16_ohm_m2": 15.3, "lowest_plasma_frequency_eV": 3.72, "highest_plasma_frequency_eV": 3.8, "resistivity_times_mean_free_path_along_best_axis_1e-16_ohm_m2": 15.0, "resistivity_times_mean_free_path_along_worst_axis_1e-16_ohm_m2": 15.9}, "ground_state": {"method": "r²SCAN", "program": "dft", "energy_above_hull_meV_per_atom": 0, "magnetic_order": "none"}, "notes_on_the_results": {"notes": ["The plasma frequency is 3.80 eV along b, 3.77 along a and 3.72 along c, with a root mean square of 3.76. On their own k-mesh, these sums have 0.53 states per eV and atom at the Fermi level.", "The resistivity times λ is 15.0 × 10⁻¹⁶ Ω m² along b, 15.1 along a and 15.9 along c, with a harmonic mean of 15.3."]}, "run_times": {"this_property": ["r²SCAN single point with band energies, 8 runs (16 atoms, 180 k-points): from 13 s (bands at 64 k-points) to 48 s (bands at 320 k-points) on 16 vCPUs (AMD EPYC), summing to 4.3 min.", "BoltzTraP2, band interpolation and Boltzmann transport, 4 runs (16 atoms): from 4 s (12 bands, 64 irreducible k-points) to 9 s (13 bands, 905 irreducible k-points) on 4 vCPUs (Intel Xeon), summing to 24 s.", "Together these used 70 vCPU-minutes."]}}